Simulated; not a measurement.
{"material": "Fm-3m Rh(111) on Pnma SrV₂O₆(001)", "family": "metals on semiconductors and insulators", "design": {"substrate": "SrV2O6", "film": "Rh", "fit": 1}, "method": "One abrupt interface between two stoichiometric slabs in vacuum, at 0 K, with the film strained to the substrate. Indices are on the axes of each space group's standard setting. Each crystal was relaxed beforehand in r²SCAN+rVV10 in VASP. The learned potential PET-MAD ranked its faces and endings, and with D3 chose the arrangement, and but for magnetic metals and some other magnets set the film's thinning and inner displacements and each slab's far face, which DFT holds as they are. r²SCAN+rVV10 in our DFT code (PAW, 480 eV, dipole correction) relaxed up to 6 Å on each side of the interface, and the same atoms of each slab alone, for up to three pairs of endings. The values are those of the pair with the highest work of separation less the cost of its two cuts, which is the potential's less what the bare slabs gain in DFT. Band edges are those of the unstrained bulk crystals in HSE06, plus any spin–orbit shift from r²SCAN in VASP, lined up by the atoms' potentials in each slab's middle, and followed to the interface along any field there.", "check_against_measurements": {"summary": "The barriers were compared with published measurements on 249 pairs, whatever face was measured and with a pair's two barriers related by its measured gap, and were 0.45 eV off for electrons and 0.53 for holes (root mean square), with the largest misses on wide gaps. Their differences between two substrates under one metal beat predicting none, though for electrons only narrowly without the gaps of over 5 eV, but those between two metals on one substrate didn't: they were 0.44 eV off against 0.38, though 70% of those measured at 0.2 eV or more had the right sign. The works were compared with those of 62 pairs, mostly from liquid drops on ceramics or glass and then raised by 28% (the median by which the solid metals' calculated surface energies exceed their liquids' measured surface tensions), and were 0.76 J/m² too high on average, most of all on nitrides, SiC and diamond, and their differences were worse than predicting none (1.04 against 0.54 J/m²). The dipole is unchecked. Where two metals' barriers were calculated to differ by 0.65 eV or more, the measured difference was typically a third of that, so a ranking of metals is the calculation's, and may not hold in real contacts. The 25 electron barriers that were calculated at 0.6 eV or less, with 1.5 eV or more for holes, were 0.5 eV too low on average. About a fifth of the library was added after this comparison: most of its magnets, ordered alloys and semimetals, every crystal of over 24 atoms, and those with Pr, Nd or a noble gas. Eleven electron barriers with those metals, seven of them Cr's, were then 0.77 eV off, or 0.43 without Cr on BN, which was 2.2 eV too low. Three more were stopped unfinished.", "properties": {"electron barrier": {"bar": "missed, with an error in a change of substrate of 0.63 eV, against a bar of 0.40 and 1.31 for predicting no change", "least_change_taken_as_resolved": "0.65 eV"}, "hole barrier": {"bar": "missed, with an error in a change of substrate of 0.80 eV, against a bar of 0.40 and 1.71 for predicting no change", "least_change_taken_as_resolved": "0.8 eV"}}, "failed": {"a barrier's change between two metals on one substrate": "an error of 0.44 eV, against a bar of 0.40 and 0.38 for predicting no change", "work of separation": "an error in a change of 1.04 J/m², against a bar of 0.45 and 0.54 for predicting no change"}}, "known_limit": "Against measurements of liquid metals on crystals with a gap, this method's works of separation did worse than predicting no change. They are those of ideal, clean faces, and can be many times the measured ones, above all on diamond, SiC and nitrides.", "warnings": ["Only those faces of SrV₂O₆ that have small cells were tried, so it may have one of lower energy.", "Nothing tests how far the two crystals would react in time, or whether this interface could be grown. Other faces, endings or oxygen contents can give very different values."], "caution": "Some of these results are doubtful; see the notes after them.", "substrate": {"formula": "SrV2O6", "space_group": "Pnma", "lattice_lengths_A": [9.663, 3.646, 12.536], "face": "(001)", "cells_in_the_ending": 1, "outer_planes_before_relaxing": "O, VO₂ at 0.7 Å, SrVO at 1.2 Å, O at 2.4 Å", "on_the_relaxed_bare_face": "each element's outermost atom lies at a depth of 0.0 Å for O, 0.7 Å for V and 1.2 Å for Sr", "hse06_gap_eV": 4.21, "r2scan_rvv10_gap_without_spin_orbit_coupling_eV": 2.97, "spin_orbit_coupling_included": true, "bare_ionisation_energy_eV": 8.21, "bare_electron_affinity_eV": 4.0}, "film": {"formula": "Rh", "space_group": "Fm-3m", "lattice_lengths_A": [3.795, 3.795, 3.795], "face": "(111)", "cells_in_the_ending": 1, "outer_planes_before_relaxing": "Rh, Rh at 2.2 Å", "note": "The lattice lengths are the unstrained crystal's, and the bare levels the strained film's.", "bare_work_function_eV": 5.2}, "fit": "11 cells of Rh(111) on 2 of SrV₂O₆(001), with [2-31] along [010], in 70.5 Å² and 174 atoms; the film is strained by +4.4% and −1.6% in the plane and −0.6% along its normal", "values": {"electron_barrier_eV": 0.57, "hole_barrier_eV": 3.63, "work_of_separation_J_per_m2": 1.2, "shortest_distance_across_A": 2.02, "interface_dipole_eV": 0.62}, "standard_errors": {"electron_barrier_eV": 0.2, "hole_barrier_eV": 0.2, "interface_dipole_eV": 0.2}, "definitions": {"electron_barrier_eV": "The substrate's conduction edge less the Fermi level.", "hole_barrier_eV": "The Fermi level less the substrate's valence edge.", "work_of_separation_J_per_m2": "The energy to part the interface into two relaxed slabs, with the film still strained.", "shortest_distance_across_A": "The shortest distance between an atom of the substrate and one of the film.", "interface_dipole_eV": "How far joining raises the film's levels against the substrate's, from where a common vacuum level puts them.", "standard_errors": "Rough allowances for tied endings, a field in a slab, charge in r²SCAN's bands or a semimetal's gap on the k-mesh. They aren't statistical, and leave out the method's own error."}, "search": ["the learned potential PET-MAD, with D3's dispersion, relaxed 32 placings, and has a work of separation of 1.33 J/m² for this one", "SrV₂O₆ ends, before relaxing and in one cell of its face, in O, VO₂ at 0.7 Å, SrVO at 1.2 Å, O at 2.4 Å"], "other_endings": [], "bonding": "shortest distance across 2.02 Å (Rh–O, the film's atom first); contacts within 1.17 times their covalent radii and 0.7 Å of both atoms' shortest: Rh–O 9.9 per nm² at 2.02–2.27 Å, Rh–Sr 2.8 per nm² at 3.09–3.24 Å", "structure": {"cell_A": [[7.292, 0.0, 0.0], [0.0, 9.663, 0.0], [0.0, 0.0, 44.8]], "symbols": "O O V O O Sr V O O O O V Sr O O V O O O O V O O Sr V O O O O V Sr O O V O O O O V O O Sr V O O O O V Sr O O V O O O O V O O Sr V O O O O V Sr O O V O O O O V O O Sr V O O O O V Sr O O V O O O O V O O Sr V O O O O V Sr O O V O O Rh Rh Rh Rh Rh Rh Rh Rh Rh Rh Rh Rh Rh Rh Rh Rh Rh Rh Rh Rh Rh Rh Rh Rh Rh Rh Rh Rh Rh Rh Rh Rh Rh Rh Rh Rh Rh Rh Rh Rh Rh Rh Rh Rh Rh Rh Rh Rh Rh Rh Rh Rh Rh Rh Rh Rh Rh Rh Rh Rh Rh Rh Rh Rh Rh Rh", "substrate_atoms": 108, "positions_from_the_learned_potential_A": [[0.91, 5.76, 7.15], [2.73, 7.85, 7.55], [0.91, 7.25, 7.86], [0.91, 9.38, 7.88], [2.74, 1.72, 7.92], [0.91, 3.5, 8.34], [2.74, 0.06, 8.3], [0.91, 6.96, 9.45], [2.74, 4.53, 9.81], [2.74, 9.49, 9.93], [0.91, 2.12, 10.35], [2.73, 4.86, 11.42], [0.91, 8.42, 11.46], [2.74, 6.51, 11.66], [0.91, 4.52, 11.89], [0.91, 2.48, 11.92], [2.74, 2.96, 12.21], [0.91, 1.0, 12.73], [2.73, 8.67, 13.29], [0.91, 6.71, 13.83], [2.73, 7.19, 14.12], [2.73, 5.14, 14.12], [0.91, 3.15, 14.33], [2.73, 1.27, 14.53], [0.91, 4.8, 14.59], [2.73, 7.56, 15.7], [0.91, 0.26, 16.07], [0.91, 5.1, 16.21], [2.73, 2.73, 16.59], [0.91, 9.63, 17.69], [2.73, 6.1, 17.76], [0.91, 7.98, 17.95], [2.73, 0.31, 18.16], [2.73, 2.36, 18.16], [0.91, 1.88, 18.45], [2.73, 3.83, 19.0], [0.91, 5.83, 19.55], [2.73, 7.77, 20.14], [0.91, 7.29, 20.39], [0.92, 9.34, 20.43], [2.72, 1.66, 20.68], [0.91, 3.59, 20.74], [2.72, 0.02, 20.92], [0.89, 6.84, 21.95], [2.75, 4.63, 22.52], [2.69, 9.36, 22.56], [0.84, 2.27, 22.8], [2.73, 4.91, 24.14], [0.93, 8.13, 23.96], [2.92, 6.58, 24.51], [0.95, 4.64, 24.6], [0.82, 2.29, 24.41], [2.63, 2.7, 24.75], [0.52, 0.69, 24.89], [4.56, 5.76, 7.15], [6.38, 7.85, 7.55], [4.56, 7.25, 7.86], [4.56, 9.38, 7.88], [6.38, 1.72, 7.92], [4.56, 3.5, 8.34], [6.39, 0.06, 8.3], [4.56, 6.96, 9.45], [6.38, 4.53, 9.81], [6.38, 9.49, 9.93], [4.56, 2.12, 10.35], [6.38, 4.86, 11.42], [4.56, 8.42, 11.46], [6.38, 6.51, 11.66], [4.56, 4.52, 11.89], [4.56, 2.48, 11.92], [6.38, 2.96, 12.21], [4.56, 1.0, 12.73], [6.38, 8.67, 13.29], [4.56, 6.71, 13.83], [6.38, 7.19, 14.12], [6.38, 5.14, 14.12], [4.56, 3.15, 14.33], [6.38, 1.27, 14.53], [4.56, 4.8, 14.59], [6.38, 7.56, 15.7], [4.56, 0.26, 16.07], [4.56, 5.1, 16.21], [6.38, 2.73, 16.59], [4.56, 9.63, 17.69], [6.38, 6.1, 17.76], [4.56, 7.98, 17.95], [6.38, 0.31, 18.16], [6.38, 2.36, 18.16], [4.56, 1.88, 18.45], [6.38, 3.83, 19.0], [4.56, 5.83, 19.55], [6.38, 7.78, 20.11], [4.56, 7.29, 20.39], [4.55, 9.34, 20.48], [6.39, 1.67, 20.66], [4.56, 3.58, 20.73], [6.39, 0.02, 20.89], [4.58, 6.88, 21.96], [6.33, 4.67, 22.53], [6.44, 9.33, 22.51], [4.56, 2.2, 22.78], [6.39, 4.83, 24.15], [4.6, 8.35, 23.88], [6.25, 6.48, 24.71], [4.48, 4.39, 24.67], [4.48, 2.43, 24.36], [6.38, 2.97, 24.79], [4.69, 0.87, 25.05], [6.58, 7.21, 37.65], [0.39, 6.08, 35.54], [6.13, 5.82, 33.39], [6.56, 7.3, 31.21], [0.37, 6.16, 29.06], [6.13, 6.0, 26.83], [1.28, 8.97, 37.65], [2.38, 7.83, 35.54], [0.83, 7.58, 33.39], [1.27, 9.07, 31.21], [2.38, 7.92, 29.07], [0.85, 7.66, 27.02], [3.93, 8.09, 37.65], [5.03, 6.95, 35.54], [3.48, 6.7, 33.39], [3.92, 8.18, 31.22], [4.99, 7.03, 29.03], [3.41, 6.81, 26.81], [0.62, 1.94, 37.65], [1.71, 0.81, 35.54], [0.16, 0.55, 33.39], [0.61, 2.05, 31.2], [1.71, 0.94, 29.04], [0.22, 0.58, 26.91], [3.27, 1.06, 37.65], [4.36, 9.59, 35.54], [2.82, 9.33, 33.39], [3.25, 1.18, 31.2], [4.34, 0.02, 29.11], [2.82, 9.37, 26.97], [5.92, 0.19, 37.65], [7.02, 8.71, 35.54], [5.47, 8.46, 33.39], [5.91, 0.28, 31.21], [7.02, 8.82, 29.08], [5.45, 8.54, 27.01], [7.24, 4.58, 37.65], [1.05, 3.44, 35.54], [6.79, 3.19, 33.39], [7.23, 4.68, 31.19], [1.02, 3.53, 29.01], [6.75, 3.23, 26.89], [2.6, 3.7, 37.65], [3.7, 2.56, 35.54], [2.15, 2.31, 33.39], [2.59, 3.81, 31.2], [3.73, 2.69, 29.05], [2.2, 2.41, 26.88], [5.26, 2.82, 37.65], [6.35, 1.68, 35.54], [4.8, 1.43, 33.39], [5.24, 2.93, 31.2], [6.34, 1.77, 29.06], [4.8, 1.44, 26.99], [1.94, 6.34, 37.65], [3.04, 5.2, 35.54], [1.49, 4.94, 33.39], [1.93, 6.43, 31.2], [2.99, 5.28, 28.99], [1.42, 5.01, 26.83], [4.59, 5.46, 37.65], [5.69, 4.32, 35.54], [4.14, 4.06, 33.39], [4.57, 5.55, 31.19], [5.69, 4.45, 29.02], [4.17, 4.21, 26.87]], "relaxed_positions_A": [[0.91, 5.76, 7.15], [2.73, 7.85, 7.55], [0.91, 7.25, 7.86], [0.91, 9.38, 7.88], [2.74, 1.72, 7.92], [0.91, 3.5, 8.34], [2.74, 0.06, 8.3], [0.91, 6.96, 9.45], [2.74, 4.53, 9.81], [2.74, 9.49, 9.93], [0.91, 2.12, 10.35], [2.73, 4.86, 11.42], [0.91, 8.42, 11.46], [2.74, 6.51, 11.66], [0.91, 4.52, 11.89], [0.91, 2.48, 11.92], [2.74, 2.96, 12.21], [0.91, 1.0, 12.73], [2.73, 8.67, 13.29], [0.91, 6.71, 13.83], [2.73, 7.19, 14.12], [2.73, 5.14, 14.12], [0.91, 3.15, 14.33], [2.73, 1.27, 14.53], [0.91, 4.8, 14.59], [2.73, 7.56, 15.7], [0.91, 0.26, 16.07], [0.91, 5.1, 16.21], [2.73, 2.73, 16.59], [0.91, 9.63, 17.69], [2.73, 6.1, 17.76], [0.91, 7.98, 17.95], [2.73, 0.31, 18.16], [2.73, 2.36, 18.16], [0.91, 1.88, 18.45], [2.73, 3.83, 19.0], [0.91, 5.83, 19.55], [2.73, 7.76, 20.14], [0.91, 7.29, 20.39], [0.92, 9.34, 20.4], [2.72, 1.67, 20.65], [0.91, 3.62, 20.81], [2.72, 0.03, 20.9], [0.87, 6.84, 21.94], [2.75, 4.58, 22.49], [2.69, 9.37, 22.53], [0.82, 2.24, 22.81], [2.74, 4.98, 24.1], [0.91, 8.12, 23.98], [2.91, 6.64, 24.34], [0.98, 4.68, 24.61], [0.79, 2.25, 24.42], [2.59, 2.59, 24.79], [0.45, 0.65, 24.87], [4.56, 5.76, 7.15], [6.38, 7.85, 7.55], [4.56, 7.25, 7.86], [4.56, 9.38, 7.88], [6.38, 1.72, 7.92], [4.56, 3.5, 8.34], [6.39, 0.06, 8.3], [4.56, 6.96, 9.45], [6.38, 4.53, 9.81], [6.38, 9.49, 9.93], [4.56, 2.12, 10.35], [6.38, 4.86, 11.42], [4.56, 8.42, 11.46], [6.38, 6.51, 11.66], [4.56, 4.52, 11.89], [4.56, 2.48, 11.92], [6.38, 2.96, 12.21], [4.56, 1.0, 12.73], [6.38, 8.67, 13.29], [4.56, 6.71, 13.83], [6.38, 7.19, 14.12], [6.38, 5.14, 14.12], [4.56, 3.15, 14.33], [6.38, 1.27, 14.53], [4.56, 4.8, 14.59], [6.38, 7.56, 15.7], [4.56, 0.26, 16.07], [4.56, 5.1, 16.21], [6.38, 2.73, 16.59], [4.56, 9.63, 17.69], [6.38, 6.1, 17.76], [4.56, 7.98, 17.95], [6.38, 0.31, 18.16], [6.38, 2.36, 18.16], [4.56, 1.88, 18.45], [6.38, 3.83, 19.0], [4.56, 5.83, 19.55], [6.38, 7.77, 20.09], [4.56, 7.29, 20.39], [4.55, 9.34, 20.45], [6.38, 1.68, 20.62], [4.55, 3.61, 20.8], [6.39, 0.03, 20.86], [4.6, 6.89, 21.95], [6.34, 4.64, 22.53], [6.43, 9.35, 22.47], [4.55, 2.18, 22.8], [6.41, 4.82, 24.16], [4.61, 8.38, 23.91], [6.21, 6.46, 24.71], [4.43, 4.39, 24.68], [4.43, 2.42, 24.39], [6.37, 2.99, 24.8], [4.69, 0.87, 25.07], [6.59, 7.22, 37.65], [0.4, 6.08, 35.53], [6.14, 5.82, 33.39], [6.57, 7.3, 31.21], [0.38, 6.14, 29.04], [6.14, 6.03, 26.81], [1.29, 8.97, 37.65], [2.39, 7.84, 35.53], [0.84, 7.58, 33.39], [1.28, 9.06, 31.21], [2.41, 7.91, 29.08], [0.86, 7.68, 27.04], [3.94, 8.1, 37.65], [5.04, 6.96, 35.53], [3.49, 6.7, 33.39], [3.92, 8.18, 31.23], [5.01, 7.03, 29.05], [3.42, 6.82, 26.86], [0.63, 1.95, 37.65], [1.72, 0.81, 35.53], [0.17, 0.55, 33.39], [0.62, 2.05, 31.22], [1.72, 0.93, 29.05], [0.22, 0.59, 26.91], [3.28, 1.07, 37.65], [4.37, 9.59, 35.53], [2.83, 9.34, 33.39], [3.26, 1.18, 31.22], [4.36, 0.03, 29.13], [2.83, 9.39, 26.99], [5.93, 0.19, 37.65], [7.03, 8.72, 35.53], [5.48, 8.46, 33.39], [5.92, 0.28, 31.22], [7.02, 8.82, 29.09], [5.45, 8.55, 27.04], [7.25, 4.58, 37.65], [1.06, 3.44, 35.53], [6.8, 3.19, 33.39], [7.24, 4.68, 31.2], [1.04, 3.53, 29.01], [6.76, 3.23, 26.89], [2.61, 3.7, 37.65], [3.71, 2.57, 35.53], [2.16, 2.31, 33.39], [2.59, 3.81, 31.2], [3.73, 2.68, 29.05], [2.22, 2.4, 26.89], [5.27, 2.82, 37.65], [6.36, 1.69, 35.53], [4.81, 1.43, 33.39], [5.25, 2.93, 31.21], [6.36, 1.77, 29.06], [4.82, 1.44, 27.0], [1.95, 6.34, 37.65], [3.05, 5.2, 35.53], [1.5, 4.95, 33.39], [1.94, 6.43, 31.21], [3.01, 5.28, 29.0], [1.42, 5.03, 26.81], [4.6, 5.46, 37.65], [5.7, 4.32, 35.53], [4.15, 4.07, 33.39], [4.58, 5.55, 31.19], [5.7, 4.44, 29.01], [4.17, 4.23, 26.86]], "largest_force_eV_per_A": 0.038}, "notes_on_the_results": {"warnings": ["The Fermi level has reached r²SCAN's own conduction band, whose carriers hold it back, so the barriers are less sure. The edges are read just behind the relaxed atoms."]}, "run_times": ["structure search with the learned potential PET-MAD and D3 (174 atoms): 299 s on 16 vCPUs (AMD EPYC).", "r²SCAN+rVV10 potentials and edges of a bulk crystal in our DFT code (36 atoms): 26 s on 16 vCPUs (Intel Xeon).", "HSE06 band edges of a bulk crystal in our DFT code (36 atoms): 17 s on 60 vCPUs (AMD EPYC).", "r²SCAN+rVV10 relaxation of a slab in our DFT code, 3 runs (66 to 174 atoms): 60 to 806 s each on 16 vCPUs (Intel Xeon).", "r²SCAN+rVV10 single point of a slab in our DFT code (174 atoms): 761 s on 60 vCPUs (Intel Xeon).", "r²SCAN+rVV10 single point of a slab in our DFT code, 2 runs (66 to 108 atoms): 113 to 130 s each on 16 vCPUs (Intel Xeon)."]}